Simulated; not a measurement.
{"material": "Pm-3m BaNbO₃(110) on Pbcn MgTe₂O₅(110)", "family": "metals on semiconductors and insulators", "design": {"substrate": "MgTe2O5", "film": "BaNbO3", "fit": 1}, "method": "One abrupt interface between two stoichiometric slabs in vacuum, at 0 K, with the film strained to the substrate. Indices are on the axes of each space group's standard setting. Each crystal was relaxed beforehand in r²SCAN+rVV10 in VASP. The learned potential PET-MAD ranked its faces and endings, and with D3 chose the arrangement, and but for magnetic metals and some other magnets set the film's thinning and inner displacements and each slab's far face, which DFT holds as they are. r²SCAN+rVV10 in our DFT code (PAW, 480 eV, dipole correction) relaxed up to 6 Å on each side of the interface, and the same atoms of each slab alone, for up to three pairs of endings. The values are those of the pair with the highest work of separation less the cost of its two cuts, which is the potential's less what the bare slabs gain in DFT. Band edges are those of the unstrained bulk crystals in HSE06, plus any spin–orbit shift from r²SCAN in VASP, lined up by the atoms' potentials in each slab's middle, and followed to the interface along any field there.", "check_against_measurements": {"summary": "The barriers were compared with published measurements on 249 pairs, whatever face was measured and with a pair's two barriers related by its measured gap, and were 0.45 eV off for electrons and 0.53 for holes (root mean square), with the largest misses on wide gaps. Their differences between two substrates under one metal beat predicting none, though for electrons only narrowly without the gaps of over 5 eV, but those between two metals on one substrate didn't: they were 0.44 eV off against 0.38, though 70% of those measured at 0.2 eV or more had the right sign. The works were compared with those of 62 pairs, mostly from liquid drops on ceramics or glass and then raised by 28% (the median by which the solid metals' calculated surface energies exceed their liquids' measured surface tensions), and were 0.76 J/m² too high on average, most of all on nitrides, SiC and diamond, and their differences were worse than predicting none (1.04 against 0.54 J/m²). The dipole is unchecked. Where two metals' barriers were calculated to differ by 0.65 eV or more, the measured difference was typically a third of that, so a ranking of metals is the calculation's, and may not hold in real contacts. The 25 electron barriers that were calculated at 0.6 eV or less, with 1.5 eV or more for holes, were 0.5 eV too low on average. About a fifth of the library was added after this comparison: most of its magnets, ordered alloys and semimetals, every crystal of over 24 atoms, and those with Pr, Nd or a noble gas. Eleven electron barriers with those metals, seven of them Cr's, were then 0.77 eV off, or 0.43 without Cr on BN, which was 2.2 eV too low. Three more were stopped unfinished.", "properties": {"electron barrier": {"bar": "missed, with an error in a change of substrate of 0.63 eV, against a bar of 0.40 and 1.31 for predicting no change", "least_change_taken_as_resolved": "0.65 eV"}, "hole barrier": {"bar": "missed, with an error in a change of substrate of 0.80 eV, against a bar of 0.40 and 1.71 for predicting no change", "least_change_taken_as_resolved": "0.8 eV"}}, "failed": {"a barrier's change between two metals on one substrate": "an error of 0.44 eV, against a bar of 0.40 and 0.38 for predicting no change", "work of separation": "an error in a change of 1.04 J/m², against a bar of 0.45 and 0.54 for predicting no change"}}, "known_limit": "Against measurements of liquid metals on crystals with a gap, this method's works of separation did worse than predicting no change. They are those of ideal, clean faces, and can be many times the measured ones, above all on diamond, SiC and nitrides.", "warnings": ["BaNbO₃ is taken to have no magnetic order, and so has no spin here, whether or not r²SCAN would give it a moment.", "Only those faces of MgTe₂O₅ that have small cells were tried, so it may have one of lower energy.", "Nothing tests how far the two crystals would react in time, or whether this interface could be grown. Other faces, endings or oxygen contents can give very different values."], "caution": "Some of these results are doubtful; see the notes after them.", "substrate": {"formula": "MgTe2O5", "space_group": "Pbcn", "lattice_lengths_A": [7.217, 10.587, 5.939], "face": "(110)", "cells_in_the_ending": 1, "outer_planes_before_relaxing": "Mg₂O₂, O₂ at 0.4 Å, Te₂O₂ at 1.2 Å, O₄ at 2.4 Å (the cut goes through a plane of Mg₂O₄, and leaves it partly filled, with Mg₂O₂)", "on_the_relaxed_bare_face": "each element's outermost atom lies at a depth of 0.0 Å for O, 0.6 Å for Mg and 0.8 Å for Te", "hse06_gap_eV": 3.27, "r2scan_rvv10_gap_without_spin_orbit_coupling_eV": 2.68, "spin_orbit_coupling_included": true, "bare_ionisation_energy_eV": 6.46, "bare_electron_affinity_eV": 3.19}, "film": {"formula": "BaNbO3", "space_group": "Pm-3m", "lattice_lengths_A": [4.087, 4.087, 4.087], "face": "(110)", "cells_in_the_ending": 1, "outer_planes_before_relaxing": "O, BaNbO at 1.4 Å, O₂ at 2.9 Å (the cut goes through a plane of O₂, and leaves it partly filled, with O)", "on_the_relaxed_bare_face": "each element's outermost atom lies at a depth of 0.0 Å for O, 1.1 Å for Ba and 1.2 Å for Nb", "note": "The lattice lengths are the unstrained crystal's, and the bare levels the strained film's.", "bare_work_function_eV": 3.01}, "fit": "3 cells of BaNbO₃(110) on 1 of MgTe₂O₅(110), with [1-10] along [001], in 76.1 Å² and 188 atoms; the film is strained by +4.5% and +2.8% in the plane and −2.4% along its normal", "values": {"electron_barrier_eV": 0.89, "hole_barrier_eV": 2.39, "work_of_separation_J_per_m2": 2.28, "shortest_distance_across_A": 1.9, "interface_dipole_eV": -1.07}, "standard_errors": {}, "definitions": {"electron_barrier_eV": "The substrate's conduction edge less the Fermi level.", "hole_barrier_eV": "The Fermi level less the substrate's valence edge.", "work_of_separation_J_per_m2": "The energy to part the interface into two relaxed slabs, with the film still strained.", "shortest_distance_across_A": "The shortest distance between an atom of the substrate and one of the film.", "interface_dipole_eV": "How far joining raises the film's levels against the substrate's, from where a common vacuum level puts them."}, "search": ["the learned potential PET-MAD, with D3's dispersion, relaxed 32 placings, and has a work of separation of 2.38 J/m² for this one", "MgTe₂O₅ ends, before relaxing and in one cell of its face, in Mg₂O₂, O₂ at 0.4 Å, Te₂O₂ at 1.2 Å, O₄ at 2.4 Å (the cut goes through a plane of Mg₂O₄, and leaves it partly filled, with Mg₂O₂)", "BaNbO₃ ends, before relaxing and in one cell of its face, in O, BaNbO at 1.4 Å, O₂ at 2.9 Å (the cut goes through a plane of O₂, and leaves it partly filled, with O)"], "other_endings": [], "bonding": "shortest distance across 1.90 Å (Nb–O, the film's atom first); contacts within 1.17 times their covalent radii and 0.7 Å of both atoms' shortest: Nb–O 3.9 per nm² at 1.90–2.13 Å, O–Mg 1.3 per nm² at 2.13 Å, Ba–O 5.3 per nm² at 2.58–2.95 Å", "structure": {"cell_A": [[5.939, 0.0, 0.0], [0.0, 12.813, 0.0], [0.0, 0.0, 50.4]], "symbols": "O O Mg Mg O O Te Te O O O O O O Te Te Te Te O O O O O O Te Te O O Mg Mg O O O O Mg Mg O O Te Te O O O O O O Te Te Te Te O O O O O O Te Te O O Mg Mg O O O O Mg Mg O O Te Te O O O O O O Te Te Te Te O O O O O O Te Te O O Mg Mg O O O O Mg Mg O O Te Te O O O O O O Te Te Te Te O O O O O O Te Te O O Mg Mg O O O Ba Nb O O O Ba Nb O O O Ba Nb O O O Ba Nb O O O Ba Nb O O O Ba Nb O O O Ba Nb O O O Ba Nb O O O Ba Nb O O O Ba Nb O O O Ba Nb O O O Ba Nb O O", "substrate_atoms": 128, "positions_from_the_learned_potential_A": [[4.53, 12.15, 7.2], [4.38, 5.75, 7.2], [4.42, 3.89, 7.8], [4.49, 10.3, 7.8], [3.87, 8.57, 7.23], [5.03, 2.16, 7.23], [5.6, 0.61, 8.04], [3.31, 7.01, 8.04], [2.67, 3.51, 8.6], [0.3, 9.92, 8.6], [5.15, 4.28, 9.62], [3.75, 10.68, 9.62], [4.3, 7.09, 9.74], [4.62, 0.67, 9.74], [0.03, 5.9, 10.08], [2.93, 12.3, 10.08], [0.07, 9.75, 10.42], [2.9, 3.34, 10.42], [1.45, 8.35, 10.64], [1.52, 1.95, 10.64], [1.12, 11.24, 10.92], [1.85, 4.83, 10.92], [3.29, 12.26, 11.92], [5.62, 5.85, 11.92], [0.04, 2.2, 11.96], [2.93, 8.61, 11.96], [2.66, 6.96, 12.78], [0.31, 0.55, 12.78], [1.48, 11.7, 12.9], [1.48, 5.3, 12.9], [1.09, 3.22, 13.16], [1.88, 9.63, 13.16], [4.85, 8.35, 13.32], [4.06, 1.95, 13.32], [4.45, 12.69, 13.57], [4.45, 6.28, 13.57], [3.26, 4.61, 13.73], [5.64, 11.01, 13.73], [5.9, 9.35, 14.5], [3.0, 2.94, 14.5], [2.67, 12.17, 14.52], [0.3, 5.76, 14.52], [4.85, 0.4, 15.6], [4.06, 6.8, 15.6], [4.45, 3.22, 15.85], [4.45, 9.63, 15.85], [5.9, 1.86, 16.09], [3.0, 8.27, 16.09], [0.03, 5.65, 16.35], [2.94, 12.06, 16.35], [1.48, 4.29, 16.59], [1.48, 10.7, 16.59], [1.09, 7.12, 16.84], [1.88, 0.71, 16.84], [3.26, 8.16, 17.92], [5.64, 1.75, 17.92], [0.03, 10.98, 17.94], [2.94, 4.57, 17.94], [2.67, 2.91, 18.71], [0.3, 9.31, 18.71], [1.48, 7.64, 18.86], [1.48, 1.23, 18.86], [1.09, 11.97, 19.12], [1.88, 5.57, 19.12], [4.85, 4.29, 19.28], [4.06, 10.7, 19.28], [4.45, 8.62, 19.54], [4.45, 2.22, 19.54], [3.26, 0.54, 19.7], [5.64, 6.95, 19.7], [5.9, 5.28, 20.47], [3.0, 11.69, 20.47], [2.67, 8.1, 20.48], [0.3, 1.7, 20.48], [4.85, 9.14, 21.56], [4.06, 2.74, 21.56], [4.45, 11.97, 21.82], [4.45, 5.56, 21.82], [5.9, 10.61, 22.05], [3.0, 4.2, 22.05], [0.03, 1.59, 22.31], [2.94, 7.99, 22.31], [1.48, 0.23, 22.55], [1.48, 6.64, 22.55], [1.09, 3.05, 22.81], [1.88, 9.46, 22.81], [3.26, 4.09, 23.88], [5.64, 10.5, 23.88], [0.03, 6.91, 23.9], [2.94, 0.51, 23.9], [2.67, 11.65, 24.67], [0.3, 5.25, 24.67], [1.48, 3.57, 24.83], [1.48, 9.98, 24.83], [1.09, 7.91, 25.08], [1.88, 1.5, 25.08], [4.85, 0.22, 25.25], [4.06, 6.63, 25.25], [4.44, 4.56, 25.48], [4.44, 10.98, 25.45], [3.27, 9.31, 25.62], [5.65, 2.9, 25.72], [0.01, 1.19, 26.43], [3.01, 7.65, 26.42], [2.66, 4.01, 26.59], [0.22, 10.44, 26.37], [4.8, 5.07, 27.62], [4.09, 11.47, 27.51], [4.63, 7.95, 27.64], [4.58, 1.45, 27.93], [0.04, 6.59, 27.92], [3.07, 0.14, 28.09], [5.87, 10.29, 28.19], [3.19, 3.96, 28.38], [1.47, 8.89, 28.18], [1.55, 2.49, 29.02], [0.99, 11.77, 28.69], [2.25, 5.41, 29.06], [3.24, 12.79, 29.94], [5.89, 6.71, 29.78], [0.16, 2.4, 30.28], [2.39, 9.16, 30.01], [0.75, 6.54, 32.33], [0.28, 0.65, 30.87], [1.56, 11.99, 30.59], [1.83, 6.49, 30.62], [0.98, 3.04, 31.94], [0.86, 11.09, 32.27], [0.65, 10.97, 43.2], [2.04, 8.85, 42.1], [5.22, 10.99, 42.0], [5.06, 8.83, 41.96], [3.44, 10.98, 40.76], [0.49, 10.97, 40.49], [5.01, 8.84, 39.19], [2.08, 10.98, 39.21], [2.09, 8.84, 39.24], [0.61, 10.98, 37.8], [3.58, 10.98, 37.8], [2.09, 8.8, 36.39], [5.08, 10.94, 36.32], [5.07, 8.86, 36.43], [3.46, 11.03, 35.08], [0.59, 11.01, 35.04], [5.25, 8.63, 31.71], [2.2, 10.6, 33.49], [2.06, 8.74, 33.67], [3.63, 10.77, 32.38], [0.65, 2.43, 43.2], [2.04, 0.3, 42.1], [5.22, 2.45, 42.0], [5.06, 0.29, 41.96], [3.44, 2.44, 40.76], [0.49, 2.43, 40.49], [5.01, 0.3, 39.19], [2.08, 2.44, 39.21], [2.09, 0.3, 39.24], [0.61, 2.44, 37.8], [3.58, 2.44, 37.8], [2.08, 0.29, 36.26], [5.08, 2.43, 36.31], [5.06, 0.33, 36.36], [3.5, 2.49, 35.06], [0.48, 2.51, 34.94], [5.07, 0.1, 33.18], [2.35, 2.47, 33.36], [2.12, 0.63, 33.52], [3.83, 2.55, 32.35], [0.65, 6.7, 43.2], [2.04, 4.58, 42.1], [5.22, 6.72, 42.0], [5.06, 4.56, 41.96], [3.44, 6.71, 40.76], [0.49, 6.7, 40.49], [5.01, 4.57, 39.19], [2.08, 6.71, 39.21], [2.09, 4.57, 39.24], [0.61, 6.71, 37.8], [3.58, 6.71, 37.8], [2.1, 4.54, 36.4], [5.1, 6.73, 36.34], [5.05, 4.57, 36.39], [3.61, 6.71, 35.03], [0.65, 6.64, 35.09], [5.18, 4.66, 33.37], [2.2, 6.56, 33.54], [2.22, 4.62, 33.79], [3.4, 6.56, 32.13]], "relaxed_positions_A": [[4.53, 12.15, 7.2], [4.38, 5.75, 7.2], [4.42, 3.89, 7.8], [4.49, 10.3, 7.8], [3.87, 8.57, 7.23], [5.03, 2.16, 7.23], [5.6, 0.61, 8.04], [3.31, 7.01, 8.04], [2.67, 3.51, 8.6], [0.3, 9.92, 8.6], [5.15, 4.28, 9.62], [3.75, 10.68, 9.62], [4.3, 7.09, 9.74], [4.62, 0.67, 9.74], [0.03, 5.9, 10.08], [2.93, 12.3, 10.08], [0.07, 9.75, 10.42], [2.9, 3.34, 10.42], [1.45, 8.35, 10.64], [1.52, 1.95, 10.64], [1.12, 11.24, 10.92], [1.85, 4.83, 10.92], [3.29, 12.26, 11.92], [5.62, 5.85, 11.92], [0.04, 2.2, 11.96], [2.93, 8.61, 11.96], [2.66, 6.96, 12.78], [0.31, 0.55, 12.78], [1.48, 11.7, 12.9], [1.48, 5.3, 12.9], [1.09, 3.22, 13.16], [1.88, 9.63, 13.16], [4.85, 8.35, 13.32], [4.06, 1.95, 13.32], [4.45, 12.69, 13.57], [4.45, 6.28, 13.57], [3.26, 4.61, 13.73], [5.64, 11.01, 13.73], [5.9, 9.35, 14.5], [3.0, 2.94, 14.5], [2.67, 12.17, 14.52], [0.3, 5.76, 14.52], [4.85, 0.4, 15.6], [4.06, 6.8, 15.6], [4.45, 3.22, 15.85], [4.45, 9.63, 15.85], [5.9, 1.86, 16.09], [3.0, 8.27, 16.09], [0.03, 5.65, 16.35], [2.94, 12.06, 16.35], [1.48, 4.29, 16.59], [1.48, 10.7, 16.59], [1.09, 7.12, 16.84], [1.88, 0.71, 16.84], [3.26, 8.16, 17.92], [5.64, 1.75, 17.92], [0.03, 10.98, 17.94], [2.94, 4.57, 17.94], [2.67, 2.91, 18.71], [0.3, 9.31, 18.71], [1.48, 7.64, 18.86], [1.48, 1.23, 18.86], [1.09, 11.97, 19.12], [1.88, 5.57, 19.12], [4.85, 4.29, 19.28], [4.06, 10.7, 19.28], [4.45, 8.62, 19.54], [4.45, 2.22, 19.54], [3.26, 0.54, 19.7], [5.64, 6.95, 19.7], [5.9, 5.28, 20.47], [3.0, 11.69, 20.47], [2.67, 8.1, 20.48], [0.3, 1.7, 20.48], [4.85, 9.14, 21.56], [4.06, 2.74, 21.56], [4.45, 11.97, 21.82], [4.45, 5.56, 21.82], [5.9, 10.61, 22.05], [3.0, 4.2, 22.05], [0.03, 1.59, 22.31], [2.94, 7.99, 22.31], [1.48, 0.23, 22.55], [1.48, 6.64, 22.55], [1.09, 3.05, 22.81], [1.88, 9.46, 22.81], [3.26, 4.09, 23.88], [5.64, 10.5, 23.88], [0.03, 6.91, 23.9], [2.94, 0.51, 23.9], [2.67, 11.65, 24.67], [0.3, 5.25, 24.67], [1.48, 3.57, 24.83], [1.48, 9.98, 24.83], [1.09, 7.91, 25.08], [1.88, 1.5, 25.08], [4.85, 0.22, 25.25], [4.06, 6.63, 25.25], [4.43, 4.56, 25.52], [4.45, 10.98, 25.47], [3.28, 9.3, 25.6], [5.64, 2.9, 25.69], [-0.04, 1.22, 26.45], [3.05, 7.67, 26.44], [2.63, 4.0, 26.59], [0.26, 10.49, 26.38], [4.77, 5.1, 27.63], [4.12, 11.47, 27.53], [4.66, 7.97, 27.59], [4.5, 1.48, 27.84], [0.03, 6.57, 27.93], [3.04, 0.12, 28.07], [5.93, 10.31, 28.2], [3.09, 3.91, 28.4], [1.55, 8.97, 28.15], [1.51, 2.56, 28.93], [1.04, 11.78, 28.72], [2.15, 5.38, 29.03], [3.27, 12.86, 29.89], [5.88, 6.76, 29.76], [0.17, 2.43, 30.3], [2.41, 9.15, 29.98], [0.73, 6.52, 32.31], [0.36, 0.69, 30.84], [1.66, 11.99, 30.67], [1.8, 6.45, 30.64], [1.04, 3.12, 31.85], [0.79, 11.06, 32.23], [0.71, 10.98, 43.13], [2.1, 8.85, 42.03], [5.28, 11.0, 41.93], [5.12, 8.84, 41.89], [3.5, 10.98, 40.69], [0.55, 10.97, 40.42], [5.07, 8.85, 39.12], [2.14, 10.98, 39.14], [2.15, 8.85, 39.17], [0.67, 10.98, 37.73], [3.64, 10.98, 37.73], [2.14, 8.81, 36.34], [5.12, 10.97, 36.29], [5.11, 8.85, 36.36], [3.51, 11.01, 34.98], [0.64, 11.03, 34.96], [5.25, 8.64, 31.94], [2.16, 10.63, 33.47], [2.05, 8.76, 33.6], [3.51, 10.86, 32.25], [0.71, 2.44, 43.13], [2.1, 0.31, 42.03], [5.28, 2.45, 41.93], [5.12, 0.29, 41.89], [3.5, 2.44, 40.69], [0.55, 2.43, 40.42], [5.07, 0.3, 39.12], [2.14, 2.44, 39.14], [2.15, 0.3, 39.17], [0.67, 2.44, 37.73], [3.64, 2.44, 37.73], [2.13, 0.3, 36.22], [5.14, 2.44, 36.28], [5.09, 0.32, 36.31], [3.53, 2.47, 34.98], [0.53, 2.5, 34.86], [5.07, 0.08, 33.17], [2.38, 2.46, 33.36], [2.11, 0.6, 33.44], [3.84, 2.54, 32.3], [0.71, 6.71, 43.13], [2.1, 4.58, 42.03], [5.28, 6.72, 41.93], [5.12, 4.57, 41.89], [3.5, 6.71, 40.69], [0.55, 6.7, 40.42], [5.07, 4.57, 39.12], [2.14, 6.71, 39.14], [2.15, 4.58, 39.17], [0.67, 6.71, 37.73], [3.64, 6.71, 37.73], [2.14, 4.54, 36.37], [5.14, 6.76, 36.31], [5.09, 4.57, 36.33], [3.66, 6.73, 34.93], [0.7, 6.64, 35.03], [5.18, 4.64, 33.38], [2.21, 6.54, 33.53], [2.24, 4.61, 33.75], [3.37, 6.57, 32.07]], "largest_force_eV_per_A": 0.057}, "notes_on_the_results": {"warnings": ["MgTe₂O₅'s bare levels, and so the dipole, are those of its partly filled plane, and may be far from a real surface's. So may the line-up, where the crystals hardly bond.", "The joined cell has rearranged, moving an atom of O in MgTe₂O₅ by 2.8 Å and an atom of Ba in BaNbO₃ by 1.6 Å, and another search could end elsewhere.", "The crystals have begun to react or mix, and the values include that. These atoms have lost at least half of their shortest bonds to their own crystal, and are bonded to the other: 1 Te of MgTe₂O₅ (from O to Ba), 2 O of MgTe₂O₅ (from Te to Nb), 1 O of MgTe₂O₅ (from Mg to Nb) and 1 Ba of BaNbO₃ (from O to O)."]}, "run_times": ["structure search with the learned potential PET-MAD and D3 (188 atoms): 675 s on 16 vCPUs (AMD EPYC).", "r²SCAN+rVV10 potentials and edges of a bulk crystal in our DFT code (32 atoms): 8 s on 16 vCPUs (AMD EPYC).", "HSE06 band edges of a bulk crystal in our DFT code (32 atoms): 12 s on 60 vCPUs (AMD EPYC).", "r²SCAN+rVV10 relaxation of a slab in our DFT code, 3 runs (60 to 188 atoms): 130 to 1,090 s each on 16 vCPUs (Intel Xeon).", "r²SCAN+rVV10 single point of a slab in our DFT code (188 atoms): 316 s on 60 vCPUs (AMD EPYC).", "r²SCAN+rVV10 single point of a slab in our DFT code, 2 runs (60 to 128 atoms): 71 to 322 s each on 16 vCPUs (Intel Xeon)."]}